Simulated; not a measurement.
{"title": "O dissolved in ZrSi₂, between its sites and at its vacancies", "series": ["Light impurities in ZrSi₂, at Si vacancies", "Light impurities in ZrSi₂, at Zr vacancies", "Light impurities in ZrSi₂, between the sites", "O in silicides, at vacancies", "O in silicides, between the sites"], "method": "Plane-wave PAW DFT in VASP 6.6.1, in a neutral periodic cell of the ideal crystal, of fixed size, with no spin–orbit coupling. The supercells have no spin, though PBEsol tested the guest's main structures for a moment. The learned potentials PET-MAD-S 1.6 and PET-OMat-S 1.0 proposed structures and shaped the optimiser's steps, and give none of the values. r²SCAN relaxed them with quicker settings: a coarse 2×2×2 k-mesh, a smearing of 0.2 eV, a cutoff of 400 eV, and softer PAW datasets, some with fewer semicore shells. Those also gave the guest's force constants, by central differences with the host held still. Its final energies are single points at 500 eV, with the recommended or harder datasets, on a 4×4×4 mesh in the coarse mesh's density (Harris's energy), extrapolated from a smearing of 0.1 eV to none. For those each structure was given any symmetry that it had within 0.1 Å, and stretched to those datasets' lattice, which was relaxed at 800 eV. r²SCAN+rVV10, PBEsol and RPBE gave single points at those structures on the coarse mesh, stretched to each one's own lattice (for r²SCAN+rVV10 only to first order, by the pressure), and take r²SCAN's correction for the mesh and its force constants. Each relaxed its own gases and elements.", "search": "Each potential relaxed the guest from starts all over the crystal and within 2.8 Å of each vacancy, and shook the lowest forms. Forms with a neighbour of another element in the vacancy, and the guest at that neighbour's site, were also sought. r²SCAN screened the unlike low ones by single points, and relaxed the likeliest. A lower form can be missed, and the guest meets no other defect or guest. Twenty random cases were searched again, harder and from another seed but with the same potentials. They gave no lower interstitial, and one trap that was 0.04 eV lower. ", "definitions": "A solution energy is that of putting one guest atom in the crystal, in the lowest form found, and is positive where that costs energy. It's static unless it has the zero-point energies, of the guest and the gas alone. At a vacancy the guest may take the empty site or lie beside it, and the removed atom joins its own pure element (diamond-cubic Si; hexagonal close-packed Zr), so those energies are lower in a crystal that is poor in that element, and the sites are not for one equilibrium. A binding energy is that gained when an interstitial guest meets a vacancy that is already there. A solubility is the guests per host atom in equilibrium with 1 bar of each named gas, for an ideal gas and guests that don't meet. Above about −2 it only says how far the guest's activity must fall for the solution to be dilute, and any compound that the guest forms with the host would cap it. Values at a temperature count the guest's own harmonic vibrations and its equivalent places, but not the host's vibrations, expansion, melting or changes of phase, which can be worth a decade or two. A relaxation volume is the defect's swelling of the crystal at a fixed shape: the rise in the cell's pressure times its volume, over the bulk modulus for an even scaling of the perfect crystal. A free crystal's can differ much where the crystal is anisotropic or its atoms shift under pressure, and a small one even in sign. The strain energy is roughly what the even swelling would release, and hasn't been taken off.", "known_errors": "We found no sound measurement for this sort of guest and host, so these values are unchecked. In tests, a still finer mesh moved solution and binding energies by up to 0.07 eV (6%) in eight cases, harder datasets at 600 eV by up to 0.04 eV (1%) in six, and a self-consistent density moved five solution energies by up to 0.03 eV (1%). Seventeen metals' vacancies were within 3% of a second program's. The fine mesh's own correction can be 0.6 eV (20 to 60%), so the other methods, which borrow it, aren't wholly independent. The cell's size wasn't tested. Relaxation volumes come from the coarse mesh, and were up to 12% off for five interstitials, and probably about 20% for copper's vacancy, though one doubtful test gave 50%.", "host": {"name": "ZrSi₂", "structure": "ZrSi₂ type (C49)", "space_group": "Cmcm (63)", "r²SCAN lattice constants, Å": [3.688, 14.867, 3.666], "r²SCAN bulk modulus, under a uniform stretch with no relaxation, GPa": 136, "supercell": "120 sites, about 14 Å or more from their images", "formation energy, eV per atom": {"r²SCAN": -0.66, "r²SCAN+rVV10": -0.68, "PBEsol": -0.76, "RPBE": -0.63}, "r²SCAN mean Bader charges, e": {"Zr": 1.41, "Si": -0.71}}, "forms": {"as an interstitial": {"solution energy, eV": {"from O₂ gas": {"static": {"r²SCAN": -1.46, "r²SCAN+rVV10": -1.52, "PBEsol": -1.14, "RPBE": -0.88}, "with zero-point energies": {"r²SCAN": -1.42, "r²SCAN+rVV10": -1.48, "PBEsol": -1.1, "RPBE": -0.84}}, "from H₂O, leaving H₂": {"static": {"r²SCAN": 1.03, "r²SCAN+rVV10": 0.97, "PBEsol": 1.5, "RPBE": 1.48}, "with zero-point energies": {"r²SCAN": 0.81, "r²SCAN+rVV10": 0.75, "PBEsol": 1.29, "RPBE": 1.28}}}, "agreement": "r²SCAN, r²SCAN+rVV10, PBEsol and RPBE put the static solution energy from O₂ gas from -1.52 to -0.88 eV, a spread of 44% of r²SCAN's value.", "log₁₀ of the solubility in this form": {"under O₂": {"100 °C": {"r²SCAN": 14.6, "r²SCAN+rVV10": 15.4, "PBEsol": 10.3, "RPBE": 6.7}, "400 °C": {"r²SCAN": 5.9, "r²SCAN+rVV10": 6.4, "PBEsol": 3.6, "RPBE": 1.6}, "800 °C": {"r²SCAN": 2.0, "r²SCAN+rVV10": 2.3, "PBEsol": 0.5, "RPBE": -0.7}}, "under H₂O and H₂": {"100 °C": {"r²SCAN": -13.7, "r²SCAN+rVV10": -12.9, "PBEsol": -20.1, "RPBE": -20.0}, "400 °C": {"r²SCAN": -8.6, "r²SCAN+rVV10": -8.1, "PBEsol": -12.1, "RPBE": -12.1}, "800 °C": {"r²SCAN": -6.1, "r²SCAN+rVV10": -5.8, "PBEsol": -8.3, "RPBE": -8.3}}}, "r²SCAN's lowest form": {"form": "The guest lies 1.28 Å from the nearest site, which is one of Si.", "guest's nearest atoms' distances, Å": {"Si": [1.63], "Zr": [2.11]}, "guest's Bader charge, e": -1.55, "guest's Bader volume, Å³": 10.5, "quanta of the guest's vibrations, meV": [26, 64, 92], "relaxation volume, Å³": 12.5, "strain energy of the fixed cell, eV": 0.03, "atoms around the guest (x y z from it, Å)": "Si 0.29 -1.61 0.00; Zr -1.91 0.88 0.00; Zr 1.97 0.85 0.00; Si 0.04 1.77 -1.85; Si 0.04 1.77 1.85; Si -1.87 -1.33 -1.88; Si -1.87 -1.33 1.88; Si 1.96 -1.34 -1.88; Si 1.96 -1.34 1.88; Si 0.04 3.22 0.00"}}, "at the Si vacancy": {"site": "Si has 2 kinds of site, and its lowest vacancy found is on the Wyckoff site 4c with or without the guest.", "lone vacancy's formation energy, eV": {"r²SCAN": 0.84, "r²SCAN+rVV10": 0.94, "PBEsol": 1.29, "RPBE": 0.91}, "solution energy, with the making of the vacancy, eV": {"from O₂ gas": {"static": {"r²SCAN": -1.72, "r²SCAN+rVV10": -1.72, "PBEsol": -1.13, "RPBE": -1.11}, "with zero-point energies": {"r²SCAN": -1.69, "r²SCAN+rVV10": -1.69, "PBEsol": -1.1, "RPBE": -1.08}}, "from H₂O, leaving H₂": {"static": {"r²SCAN": 0.77, "r²SCAN+rVV10": 0.77, "PBEsol": 1.51, "RPBE": 1.26}, "with zero-point energies": {"r²SCAN": 0.54, "r²SCAN+rVV10": 0.54, "PBEsol": 1.29, "RPBE": 1.04}}}, "binding energy, eV": {"static": {"r²SCAN": 1.1, "r²SCAN+rVV10": 1.14, "PBEsol": 1.27, "RPBE": 1.14}, "with zero-point energies": {"r²SCAN": 1.12, "r²SCAN+rVV10": 1.15, "PBEsol": 1.29, "RPBE": 1.16}}, "agreement": "r²SCAN, r²SCAN+rVV10, PBEsol and RPBE put the static binding energy from 1.10 to 1.27 eV, a spread of 15% of r²SCAN's value.", "log₁₀ of the vacancies per host atom that would trap half of the guests": {"100 °C": {"r²SCAN": -15.5, "r²SCAN+rVV10": -16.0, "PBEsol": -17.8, "RPBE": -16.1}, "400 °C": {"r²SCAN": -8.8, "r²SCAN+rVV10": -9.1, "PBEsol": -10.1, "RPBE": -9.1}, "800 °C": {"r²SCAN": -5.7, "r²SCAN+rVV10": -5.9, "PBEsol": -6.6, "RPBE": -5.9}}, "in r²SCAN": {"form": "The guest lies 0.87 Å from the nearest site, which is one of Si. Site with no atom of its own within 0.7 Å: Si (0.9 Å from the guest).", "guest's nearest atoms' distances, Å": {"Si": [1.73], "Zr": [2.17, 2.17]}, "guest's Bader charge, e": -1.51, "guest's Bader volume, Å³": 12.3, "quanta of the guest's vibrations, meV": [43, 45, 64], "relaxation volume, Å³": 0.0, "strain energy of the fixed cell, eV": 0.0, "atoms around the guest (x y z from it, Å)": "Si 0.00 1.53 0.82; Zr -1.76 -0.79 0.99; Zr 1.76 -0.79 0.99; Si 0.00 0.13 2.87; Si 0.00 1.44 -2.62; Si 0.00 -2.97 0.99; Zr 1.87 2.47 -0.90; Zr -1.87 2.47 -0.90; Zr -1.84 -0.76 -2.73; Zr 1.84 -0.76 -2.73"}}, "at the Zr vacancy": {"lone vacancy's formation energy, eV": {"r²SCAN": 3.66, "r²SCAN+rVV10": 3.74, "PBEsol": 3.68, "RPBE": 3.37}, "solution energy, with the making of the vacancy, eV": {"from O₂ gas": {"static": {"r²SCAN": 1.53, "r²SCAN+rVV10": 1.52, "PBEsol": 1.7, "RPBE": 1.78}, "with zero-point energies": {"r²SCAN": 1.56, "r²SCAN+rVV10": 1.55, "PBEsol": 1.74, "RPBE": 1.81}}, "from H₂O, leaving H₂": {"static": {"r²SCAN": 4.02, "r²SCAN+rVV10": 4.01, "PBEsol": 4.34, "RPBE": 4.14}, "with zero-point energies": {"r²SCAN": 3.79, "r²SCAN+rVV10": 3.79, "PBEsol": 4.12, "RPBE": 3.94}}}, "binding energy, eV": {"static": {"r²SCAN": 0.67, "r²SCAN+rVV10": 0.7, "PBEsol": 0.84, "RPBE": 0.71}, "with zero-point energies": {"r²SCAN": 0.68, "r²SCAN+rVV10": 0.7, "PBEsol": 0.85, "RPBE": 0.72}}, "agreement": "r²SCAN, r²SCAN+rVV10, PBEsol and RPBE put the static binding energy from 0.67 to 0.84 eV, a spread of 25% of r²SCAN's value.", "log₁₀ of the vacancies per host atom that would trap half of the guests": {"100 °C": {"r²SCAN": -9.9, "r²SCAN+rVV10": -10.2, "PBEsol": -12.2, "RPBE": -10.4}, "400 °C": {"r²SCAN": -5.8, "r²SCAN+rVV10": -6.0, "PBEsol": -7.1, "RPBE": -6.1}, "800 °C": {"r²SCAN": -4.0, "r²SCAN+rVV10": -4.1, "PBEsol": -4.8, "RPBE": -4.1}}, "in r²SCAN": {"form": "The guest lies 1.59 Å from the nearest site, which is one of Si. Site with no atom of its own within 0.7 Å: Zr (1.7 Å from the guest).", "guest's nearest atoms' distances, Å": {"Si": [1.68, 1.77]}, "guest's Bader charge, e": -1.65, "guest's Bader volume, Å³": 12.0, "quanta of the guest's vibrations, meV": [38, 45, 84], "relaxation volume, Å³": -1.5, "strain energy of the fixed cell, eV": 0.0, "atoms around the guest (x y z from it, Å)": "Si 0.12 -1.67 -0.21; Si 0.02 1.15 1.35; Zr 2.17 0.61 -0.27; Si 0.19 1.47 -2.07; Si -1.69 -1.60 1.66; Si 0.26 2.92 -0.23; Si -1.64 -1.54 -2.11; Si 2.15 -1.58 1.57; Si 2.11 -1.56 -2.07"}}}, "run_times": ["a perfect crystal, relaxed in r²SCAN in VASP, 4 runs (2 to 6 atoms): 74 to 1,151 s each on 32 vCPUs (AMD EPYC, Intel Xeon).", "a perfect crystal, relaxed in PBEsol in VASP, 3 runs (2 to 6 atoms): 35 to 1,003 s each on 32 vCPUs (AMD EPYC).", "a perfect crystal, relaxed in RPBE in VASP, 3 runs (2 to 6 atoms): 33 to 723 s each on 32 vCPUs (AMD EPYC, Intel Xeon).", "a perfect crystal, relaxed in r²SCAN+rVV10 in VASP, 3 runs (2 to 6 atoms): 77 to 1,486 s each on 32 vCPUs (AMD EPYC).", "a reference gas, relaxed in r²SCAN in VASP, with its vibrations, 3 runs (2 to 3 atoms): 197 to 478 s each on 16 vCPUs (AMD EPYC).", "a reference gas, relaxed in PBEsol in VASP, with its vibrations, 3 runs (2 to 3 atoms): 195 to 297 s each on 16 vCPUs (AMD EPYC, Intel Xeon).", "a reference gas, relaxed in RPBE in VASP, with its vibrations, 3 runs (2 to 3 atoms): 90 to 297 s each on 16 vCPUs (AMD EPYC, Intel Xeon).", "a reference gas, relaxed in r²SCAN+rVV10 in VASP, with its vibrations, 3 runs (2 to 3 atoms): 550 to 1,077 s each on 16 vCPUs (AMD EPYC).", "single points in r²SCAN and r²SCAN+rVV10 in VASP, with Bader charges by critic2, and r²SCAN's levels on the fine mesh, 12 runs (119 to 121 atoms): 3,557 to 9,547 s each on 32 vCPUs (AMD EPYC, Intel Xeon).", "a PBEsol single point in VASP, on the coarse mesh, 12 runs (119 to 121 atoms): 736 to 1,449 s each on 16 vCPUs (AMD EPYC, Intel Xeon).", "a RPBE single point in VASP, on the coarse mesh, 12 runs (119 to 121 atoms): 815 to 1,399 s each on 16 vCPUs (AMD EPYC, Intel Xeon).", "a search for forms and paths with the learned potential PET-MAD-S 1.6, which only proposes structures (121 atoms): 2,536 s on 8 vCPUs (AMD EPYC).", "a search for forms and paths with the learned potential PET-OMat-S 1.0, which only proposes structures (121 atoms): 1,170 s on 8 vCPUs (AMD EPYC).", "the choice of the next runs, with any further paths from the learned potential PET-MAD-S 1.6, 11 runs: 2 to 532 s each on 4 vCPUs (AMD EPYC, Intel Xeon).", "a r²SCAN single point in VASP, to screen a proposed structure, 65 runs (119 to 121 atoms): 588 to 2,088 s each on 16 vCPUs (AMD EPYC, Intel Xeon).", "a r²SCAN relaxation in VASP, with the guest's force constants, 6 runs (120 to 121 atoms): 2,077 to 5,926 s each on 32 vCPUs (AMD EPYC, Intel Xeon).", "a r²SCAN search for a saddle in VASP, with the guest's force constants and a descent to its ends, 10 runs (121 atoms): 2,702 to 14,277 s each on 32 vCPUs (AMD EPYC, Intel Xeon).", "a r²SCAN search for a saddle in VASP, from an elastic band, with the guest's force constants and a descent to its ends, 2 runs (121 atoms): 18,010 to 24,300 s each on 32 vCPUs (AMD EPYC).", "PBEsol single points in VASP, with and without spin, 4 runs (120 to 121 atoms): 1,722 to 3,460 s each on 16 vCPUs (AMD EPYC, Intel Xeon).", "a search for single sites' forms with the learned potential PET-MAD-S 1.6, which only proposes structures, 2 runs (119 atoms): 429 to 802 s each on 4 vCPUs (AMD EPYC).", "a search for single sites' forms with the learned potential PET-OMat-S 1.0, which only proposes structures, 2 runs (119 atoms): 279 to 476 s each on 4 vCPUs (AMD EPYC).", "a r²SCAN relaxation in VASP, 2 runs (119 atoms): 895 to 1,904 s each on 32 vCPUs (AMD EPYC, Intel Xeon).", "a search for the guest's forms at a vacancy with the learned potential PET-MAD-S 1.6, which only proposes structures, 4 runs (120 atoms): 217 to 276 s each on 8 vCPUs (AMD EPYC).", "a search for the guest's forms at a vacancy with the learned potential PET-OMat-S 1.0, which only proposes structures, 2 runs (120 atoms): 132 to 185 s each on 8 vCPUs (AMD EPYC)."]}